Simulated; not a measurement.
{"material": "P4/ncc Sr₃SiO₅(101) on Fm-3m Cs₂PtCl₆(111)", "family": "junctions of semiconductors and insulators", "design": {"substrate": "Cs2PtCl6", "film": "Sr3SiO5", "fit": 1}, "method": "One abrupt interface between two stoichiometric slabs in vacuum, at 0 K, with the film strained to the substrate. Indices are on the axes of each space group's standard setting. Each crystal was relaxed beforehand in r²SCAN+rVV10 in VASP. The learned potential PET-MAD ranked its faces and endings, and with D3 chose the arrangement, and but for magnetic metals and some other magnets set the film's thinning and inner displacements and each slab's far face, which DFT holds as they are. r²SCAN+rVV10 in our DFT code (PAW, 480 eV, dipole correction) relaxed up to 6 Å on each side of the interface, and the same atoms of each slab alone, for up to three pairs of endings. The values are those of the pair with the highest work of separation less the cost of its two cuts, which is the potential's less what the bare slabs gain in DFT. Band edges are those of the unstrained bulk crystals in HSE06, plus any spin–orbit shift from r²SCAN in VASP, lined up by the atoms' potentials in each slab's middle, and followed to the interface along any field there.", "check_against_measurements": {"summary": "The valence offsets were compared with published measurements on 103 pairs, whatever face was measured, and the conduction offsets on 40, many of them derived from measured gaps. They were 0.91 and 0.93 eV off (root mean square). Half of the valence offsets were within 0.38 eV, but 19 missed by over 1 eV, and the worst by 3.9 eV. Sorted afterwards, those with a face that is said to be made neutral by a partly filled plane, or with a warning of a field, did no better than predicting no change, and those with a gap of over 6 eV were about 1.2 eV off. The work and the dipole are unchecked. About a fifth of the library was added after this comparison: most of its magnets, ordered alloys and semimetals, every crystal of over 24 atoms, and those with Pr, Nd or a noble gas.", "properties": {"valence offset": {"bar": "missed, with a mean error in a change of 0.92 eV, against a bar of 0.35 and 1.76 for predicting no change", "least_change_taken_as_resolved": "0.95 eV"}, "conduction offset": {"bar": "missed, with a mean error in a change of 0.70 eV, against a bar of 0.35 and 1.42 for predicting no change", "least_change_taken_as_resolved": "0.95 eV"}}}, "known_limit": "Our DFT code often warns that a k-mesh, which is shifted off Γ, lacks the crystal's symmetry. For 107 bulk crystals with that warning, the HSE06 gaps were within 0.1 eV of VASP's. Its effect on the slabs is untested.", "warnings": ["Only those faces of Sr₃SiO₅ that have small cells were tried, so it may have one of lower energy.", "Nothing tests how far the two crystals would react in time, or whether this interface could be grown. Other faces, endings or oxygen contents can give very different values."], "caution": "Some of these results are doubtful; see the notes after them.", "substrate": {"formula": "Cs2PtCl6", "space_group": "Fm-3m", "lattice_lengths_A": [10.153, 10.153, 10.153], "face": "(111)", "cells_in_the_ending": 1, "outer_planes_before_relaxing": "CsCl₃, Pt at 1.5 Å, CsCl₃ at 2.8 Å", "on_the_relaxed_bare_face": "each element's outermost atom lies at a depth of 0.0 Å for Cs, 0.0 Å for Cl and 1.4 Å for Pt", "hse06_gap_eV": 3.15, "r2scan_rvv10_gap_without_spin_orbit_coupling_eV": 2.18, "spin_orbit_coupling_included": true, "bare_ionisation_energy_eV": 7.32, "bare_electron_affinity_eV": 4.17}, "film": {"formula": "Sr3SiO5", "space_group": "P4/ncc", "lattice_lengths_A": [6.902, 6.902, 10.787], "face": "(101)", "cells_in_the_ending": 1, "outer_planes_before_relaxing": "O₃, Sr₂O at 1.1 Å, Sr₂Si₂O₂ at 1.4 Å, Sr₂O at 1.8 Å (the cut goes through a plane of O₄, and leaves it partly filled, with O₃)", "on_the_relaxed_bare_face": "each element's outermost atom lies at a depth of 0.0 Å for O, 0.5 Å for Sr and 1.0 Å for Si", "note": "The lattice lengths are the unstrained crystal's, and the bare levels the strained film's.", "hse06_gap_eV": 5.61, "r2scan_rvv10_gap_without_spin_orbit_coupling_eV": 4.64, "spin_orbit_coupling_included": true, "bare_ionisation_energy_eV": 5.73, "bare_electron_affinity_eV": 0.11}, "fit": "1 cell of Sr₃SiO₅(101) on 2 of Cs₂PtCl₆(111), with [010] along [10-1], in 89.3 Å² and 198 atoms; the film is strained by +4.0% and −2.9% in the plane and +0.1% along its normal", "values": {"valence_offset_eV": 1.49, "conduction_offset_eV": 3.94, "work_of_separation_J_per_m2": 0.61, "shortest_distance_across_A": 2.76, "interface_dipole_eV": -0.11, "alignment": "staggered (type II), with the lower conduction edge in Cs₂PtCl₆ and the higher valence edge in Sr₃SiO₅"}, "standard_errors": {}, "definitions": {"valence_offset_eV": "The film's valence edge less the substrate's.", "conduction_offset_eV": "The film's conduction edge less the substrate's.", "work_of_separation_J_per_m2": "The energy to part the interface into two relaxed slabs, with the film still strained.", "shortest_distance_across_A": "The shortest distance between an atom of the substrate and one of the film.", "interface_dipole_eV": "How far joining raises the film's levels against the substrate's, from where a common vacuum level puts them."}, "search": ["the learned potential PET-MAD, with D3's dispersion, relaxed 32 placings of 2 pairs of endings, and has a work of separation of 0.73 J/m² for this one", "Cs₂PtCl₆ ends, before relaxing and in one cell of its face, in CsCl₃, Pt at 1.5 Å, CsCl₃ at 2.8 Å", "Sr₃SiO₅ ends, before relaxing and in one cell of its face, in O₃, Sr₂O at 1.1 Å, Sr₂Si₂O₂ at 1.4 Å, Sr₂O at 1.8 Å (the cut goes through a plane of O₄, and leaves it partly filled, with O₃)"], "other_endings": ["in the same DFT with Sr₃SiO₅ ending in O₂, O at 0.5 Å, Sr₂O at 1.2 Å, Sr₂Si₂O₂ at 1.6 Å (the cut goes through a plane of O₄, and leaves it partly filled, with O₂), which ranks 0.07 J/m² behind: valence offset +1.26 eV, conduction offset +3.72 eV, dipole −0.42 eV and work of separation 0.64 J/m², with a bare ionisation energy of 5.64 eV for Sr₃SiO₅ and O–Cl nearest across (its joined cell's furthest atom, of O, moved 1.04 Å)"], "bonding": "shortest distance across 2.76 Å (O–Cl, the film's atom first); contacts within 1.17 times their covalent radii and 0.7 Å of both atoms' shortest: O–Cs 3.4 per nm² at 2.84–3.58 Å, Sr–Cl 6.7 per nm² at 2.91–3.46 Å, Si–Cs 2.2 per nm² at 3.51–3.55 Å", "structure": {"cell_A": [[7.179, 0.0, 0.0], [0.0, 12.435, 0.0], [0.0, 0.0, 56.0]], "symbols": "Cs Cl Cl Cl Pt Cl Cl Cl Cs Cs Cl Cl Cl Pt Cl Cl Cl Cs Cs Cl Cl Cl Pt Cl Cl Cl Cs Cs Cl Cl Cl Pt Cl Cl Cl Cs Cs Cl Cl Cl Pt Cl Cl Cl Cs Cs Cl Cl Cl Pt Cl Cl Cl Cs Cs Cl Cl Cl Pt Cl Cl Cl Cs Cs Cl Cl Cl Pt Cl Cl Cl Cs O O O Sr Sr O O Sr Si Si Sr O O Sr Sr O O O O O O Sr Sr O O Sr Si Si Sr O O Sr Sr O O O O O O Sr Sr O O Sr Si Si Sr O O Sr Sr O O O O O O Sr Sr O O Sr Si Si Sr O O Sr Sr O O O O O O Sr Sr O O Sr Si Si Sr O O Sr Sr O O O O O O Sr Sr O O Sr Si Si Sr O O Sr Sr O O O O O O Sr Sr O O Sr Si Si Sr O O Sr Sr O O O", "substrate_atoms": 72, "positions_from_the_learned_potential_A": [[0.0, 4.14, 6.94], [5.53, 0.96, 7.01], [3.59, 4.31, 7.01], [1.66, 0.96, 7.0], [0.0, 0.0, 8.35], [5.24, 5.27, 9.71], [0.0, 1.91, 9.71], [1.94, 5.26, 9.71], [3.6, 2.08, 9.86], [0.0, 0.0, 12.79], [1.94, 3.03, 12.91], [3.59, 0.16, 12.91], [5.24, 3.03, 12.91], [3.59, 2.07, 14.26], [5.24, 1.12, 15.61], [3.59, 3.98, 15.61], [1.94, 1.12, 15.61], [0.0, 4.14, 15.72], [3.59, 2.07, 18.65], [5.53, 5.1, 18.77], [0.0, 2.24, 18.77], [1.65, 5.1, 18.77], [0.0, 4.14, 20.12], [1.65, 3.19, 21.47], [0.0, 6.05, 21.47], [5.53, 3.19, 21.47], [0.0, 0.0, 21.58], [0.04, 4.12, 24.43], [5.52, 0.99, 24.73], [3.62, 4.31, 24.81], [1.64, 0.99, 24.62], [0.05, 0.05, 26.07], [5.5, 5.26, 27.39], [0.09, 1.97, 27.48], [2.2, 5.31, 27.78], [3.59, 1.98, 27.27], [3.59, 10.36, 6.94], [1.94, 7.17, 7.01], [0.0, 10.53, 7.01], [5.25, 7.18, 7.0], [3.59, 6.22, 8.35], [1.65, 11.48, 9.71], [3.59, 8.12, 9.71], [5.53, 11.48, 9.71], [0.01, 8.29, 9.86], [3.59, 6.22, 12.79], [5.53, 9.24, 12.91], [0.0, 6.38, 12.91], [1.65, 9.24, 12.91], [0.0, 8.29, 14.26], [1.65, 7.34, 15.61], [7.18, 10.2, 15.61], [5.53, 7.34, 15.61], [3.59, 10.36, 15.72], [0.0, 8.29, 18.65], [1.94, 11.32, 18.77], [3.59, 8.45, 18.77], [5.24, 11.32, 18.77], [3.59, 10.36, 20.12], [5.24, 9.41, 21.47], [3.59, 12.27, 21.47], [1.94, 9.41, 21.47], [3.59, 6.22, 21.58], [3.61, 10.38, 24.46], [2.01, 7.1, 24.83], [7.16, 10.61, 24.69], [5.24, 7.14, 24.66], [3.71, 6.23, 26.16], [1.77, 11.48, 27.3], [3.74, 8.2, 27.44], [5.66, 11.53, 27.58], [0.05, 8.34, 27.23], [4.68, 1.39, 48.96], [6.9, 11.21, 49.06], [1.11, 6.89, 48.82], [0.96, 4.3, 48.31], [4.82, 10.5, 48.56], [5.9, 8.28, 48.23], [2.11, 2.14, 48.39], [3.57, 7.01, 47.9], [6.87, 6.98, 48.0], [3.33, 1.03, 48.13], [7.06, 0.81, 48.19], [5.95, 5.62, 48.22], [2.78, 11.93, 48.11], [1.13, 9.79, 48.04], [4.7, 3.56, 47.63], [3.8, 1.38, 46.58], [3.21, 9.03, 46.88], [0.17, 7.1, 46.43], [2.65, 4.9, 46.7], [6.82, 3.22, 46.6], [5.5, 11.16, 46.24], [1.85, 2.34, 45.53], [5.51, 8.64, 45.54], [0.38, 0.37, 45.59], [4.28, 6.47, 45.33], [3.12, 11.44, 45.46], [3.26, 5.2, 45.19], [6.76, 11.43, 45.24], [6.73, 5.24, 45.03], [0.62, 10.18, 45.38], [4.08, 3.86, 44.77], [1.83, 8.11, 44.86], [5.4, 1.73, 44.81], [2.14, 5.58, 44.06], [3.23, 0.9, 43.88], [6.13, 11.62, 43.73], [3.92, 9.34, 43.73], [6.83, 7.62, 43.58], [0.73, 2.94, 43.4], [0.99, 0.48, 42.64], [4.58, 6.71, 42.64], [6.09, 4.77, 42.64], [2.09, 10.75, 42.31], [3.24, 3.3, 42.36], [6.8, 3.36, 42.27], [3.21, 9.57, 42.28], [6.83, 9.63, 42.19], [5.68, 2.18, 42.24], [2.49, 8.16, 41.91], [0.99, 6.21, 41.91], [4.58, 0.02, 41.91], [4.32, 9.99, 41.14], [3.24, 5.31, 40.97], [0.33, 3.59, 40.81], [2.54, 1.31, 40.82], [6.81, 12.03, 40.67], [5.74, 7.35, 40.49], [1.88, 11.13, 39.73], [5.47, 4.89, 39.73], [0.38, 9.19, 39.73], [4.37, 2.73, 39.4], [3.23, 7.72, 39.45], [3.25, 1.55, 39.37], [6.84, 7.77, 39.36], [6.81, 1.6, 39.28], [0.79, 6.59, 39.33], [3.97, 0.14, 38.99], [1.88, 4.43, 39.0], [5.47, 10.63, 39.0], [2.14, 1.97, 38.24], [3.23, 9.72, 38.06], [6.13, 8.01, 37.91], [3.92, 5.73, 37.91], [6.83, 4.01, 37.76], [0.73, 11.76, 37.58], [0.99, 9.3, 36.82], [4.58, 3.1, 36.82], [6.09, 1.16, 36.82], [2.09, 7.14, 36.49], [3.24, 12.12, 36.54], [6.8, 12.18, 36.45], [3.21, 5.96, 36.46], [6.83, 6.01, 36.37], [5.68, 11.0, 36.42], [2.49, 4.55, 36.09], [0.99, 2.6, 36.09], [4.58, 8.84, 36.09], [4.32, 6.38, 35.33], [3.24, 1.7, 35.15], [0.33, 12.42, 34.99], [2.54, 10.14, 35.0], [6.79, 8.34, 35.03], [5.69, 3.78, 34.52], [1.85, 7.55, 33.93], [5.46, 1.24, 33.84], [0.52, 5.44, 33.95], [4.25, 11.57, 33.39], [3.11, 4.09, 33.64], [3.2, 10.32, 33.5], [6.89, 4.12, 33.46], [6.72, 10.31, 33.36], [0.71, 2.83, 33.44], [4.02, 8.94, 33.2], [1.92, 0.67, 33.17], [5.45, 6.92, 33.2], [1.96, 10.58, 32.49], [3.23, 6.17, 32.07], [6.35, 4.43, 31.93], [3.79, 2.17, 32.37], [6.84, 0.32, 31.84], [0.22, 8.0, 32.3], [1.15, 5.82, 30.94], [4.78, 12.0, 30.64], [6.25, 9.87, 30.82], [2.37, 3.68, 30.68], [3.56, 8.54, 30.54], [6.91, 8.39, 30.78], [3.3, 2.33, 30.83], [0.04, 2.31, 30.67], [5.8, 7.22, 30.44], [2.37, 1.03, 30.52], [1.2, 11.24, 30.18], [4.57, 5.06, 30.27], [4.69, 2.46, 29.97], [3.34, 10.58, 29.63], [1.1, 8.23, 29.91]], "relaxed_positions_A": [[0.0, 4.14, 6.94], [5.53, 0.96, 7.01], [3.59, 4.31, 7.01], [1.66, 0.96, 7.0], [0.0, 0.0, 8.35], [5.24, 5.27, 9.71], [0.0, 1.91, 9.71], [1.94, 5.26, 9.71], [3.6, 2.08, 9.86], [0.0, 0.0, 12.79], [1.94, 3.03, 12.91], [3.59, 0.16, 12.91], [5.24, 3.03, 12.91], [3.59, 2.07, 14.26], [5.24, 1.12, 15.61], [3.59, 3.98, 15.61], [1.94, 1.12, 15.61], [0.0, 4.14, 15.72], [3.59, 2.07, 18.65], [5.53, 5.1, 18.77], [0.0, 2.24, 18.77], [1.65, 5.1, 18.77], [0.0, 4.14, 20.12], [1.65, 3.19, 21.47], [0.0, 6.05, 21.47], [5.53, 3.19, 21.47], [0.0, 0.0, 21.58], [0.04, 4.11, 24.52], [5.52, 0.99, 24.68], [3.62, 4.31, 24.75], [1.65, 0.96, 24.6], [0.05, 0.02, 26.05], [5.46, 5.28, 27.36], [0.09, 1.93, 27.45], [2.19, 5.31, 27.69], [3.6, 1.97, 27.27], [3.59, 10.36, 6.94], [1.94, 7.17, 7.01], [0.0, 10.53, 7.01], [5.25, 7.18, 7.0], [3.59, 6.22, 8.35], [1.65, 11.48, 9.71], [3.59, 8.12, 9.71], [5.53, 11.48, 9.71], [0.01, 8.29, 9.86], [3.59, 6.22, 12.79], [5.53, 9.24, 12.91], [0.0, 6.38, 12.91], [1.65, 9.24, 12.91], [0.0, 8.29, 14.26], [1.65, 7.34, 15.61], [7.18, 10.2, 15.61], [5.53, 7.34, 15.61], [3.59, 10.36, 15.72], [0.0, 8.29, 18.65], [1.94, 11.32, 18.77], [3.59, 8.45, 18.77], [5.24, 11.32, 18.77], [3.59, 10.36, 20.12], [5.24, 9.41, 21.47], [3.59, 12.27, 21.47], [1.94, 9.41, 21.47], [3.59, 6.22, 21.58], [3.63, 10.4, 24.56], [2.0, 7.14, 24.8], [7.18, 10.58, 24.67], [5.23, 7.17, 24.63], [3.7, 6.25, 26.12], [1.77, 11.47, 27.33], [3.7, 8.22, 27.45], [5.65, 11.51, 27.53], [0.02, 8.33, 27.25], [4.68, 1.39, 48.92], [6.9, 11.21, 49.02], [1.11, 6.89, 48.79], [0.96, 4.31, 48.28], [4.82, 10.51, 48.53], [5.9, 8.28, 48.19], [2.11, 2.14, 48.35], [3.57, 7.02, 47.87], [6.87, 6.99, 47.97], [3.33, 1.04, 48.09], [7.07, 0.82, 48.15], [5.95, 5.63, 48.18], [2.78, 11.94, 48.07], [1.13, 9.8, 48.01], [4.7, 3.57, 47.59], [3.8, 1.39, 46.54], [3.21, 9.04, 46.84], [0.17, 7.1, 46.4], [2.65, 4.91, 46.66], [6.82, 3.23, 46.57], [5.5, 11.17, 46.21], [1.85, 2.34, 45.5], [5.51, 8.65, 45.5], [0.38, 0.38, 45.56], [4.28, 6.48, 45.29], [3.12, 11.45, 45.42], [3.26, 5.21, 45.15], [6.76, 11.44, 45.21], [6.73, 5.24, 44.99], [0.62, 10.19, 45.34], [4.08, 3.87, 44.74], [1.83, 8.11, 44.82], [5.4, 1.74, 44.77], [2.14, 5.59, 44.02], [3.23, 0.91, 43.84], [6.13, 11.63, 43.69], [3.92, 9.35, 43.7], [6.83, 7.63, 43.54], [0.73, 2.95, 43.37], [0.99, 0.48, 42.6], [4.58, 6.72, 42.6], [6.09, 4.78, 42.61], [2.09, 10.76, 42.27], [3.24, 3.31, 42.32], [6.8, 3.37, 42.23], [3.21, 9.58, 42.24], [6.83, 9.63, 42.15], [5.68, 2.19, 42.2], [2.49, 8.17, 41.87], [0.99, 6.22, 41.88], [4.58, 0.02, 41.88], [4.32, 10.0, 41.11], [3.24, 5.32, 40.93], [0.33, 3.6, 40.78], [2.54, 1.32, 40.79], [6.82, 12.04, 40.63], [5.74, 7.36, 40.46], [1.88, 11.14, 39.69], [5.47, 4.9, 39.69], [0.38, 9.19, 39.7], [4.37, 2.74, 39.36], [3.23, 7.72, 39.42], [3.25, 1.56, 39.33], [6.84, 7.78, 39.32], [6.81, 1.61, 39.24], [0.79, 6.6, 39.29], [3.97, 0.14, 38.96], [1.88, 4.44, 38.97], [5.47, 10.64, 38.96], [2.14, 1.98, 38.2], [3.23, 9.73, 38.02], [6.13, 8.01, 37.87], [3.92, 5.74, 37.88], [6.83, 4.02, 37.72], [0.73, 11.77, 37.55], [0.99, 9.31, 36.78], [4.58, 3.11, 36.78], [6.09, 1.17, 36.79], [2.09, 7.15, 36.45], [3.24, 12.13, 36.5], [6.8, 12.19, 36.41], [3.21, 5.97, 36.42], [6.83, 6.02, 36.33], [5.68, 11.01, 36.38], [2.49, 4.55, 36.05], [0.99, 2.61, 36.06], [4.58, 8.85, 36.06], [4.32, 6.39, 35.29], [3.24, 1.71, 35.12], [0.33, 12.42, 34.96], [2.54, 10.14, 34.97], [6.8, 8.34, 34.96], [5.69, 3.81, 34.46], [1.85, 7.56, 33.91], [5.45, 1.25, 33.84], [0.56, 5.43, 33.85], [4.25, 11.59, 33.36], [3.1, 4.09, 33.64], [3.23, 10.32, 33.48], [6.89, 4.12, 33.39], [6.72, 10.31, 33.36], [0.69, 2.81, 33.36], [4.07, 8.95, 33.19], [1.93, 0.67, 33.16], [5.46, 6.92, 33.19], [2.02, 10.54, 32.4], [3.24, 6.2, 32.0], [6.35, 4.44, 31.86], [3.79, 2.19, 32.33], [6.83, 0.28, 31.77], [0.21, 8.01, 32.25], [1.14, 5.82, 30.94], [4.74, 11.99, 30.65], [6.22, 9.87, 30.78], [2.36, 3.67, 30.61], [3.56, 8.57, 30.57], [6.9, 8.4, 30.75], [3.31, 2.33, 30.78], [0.03, 2.29, 30.65], [5.8, 7.23, 30.38], [2.4, 1.0, 30.49], [1.17, 11.22, 30.17], [4.56, 5.06, 30.25], [4.69, 2.45, 29.92], [3.35, 10.57, 29.41], [1.09, 8.28, 29.88]], "largest_force_eV_per_A": 0.021}, "notes_on_the_results": {"warnings": ["Sr₃SiO₅'s bare levels, and so the dipole, are those of its partly filled plane, and may be far from a real surface's. So may the line-up, where the crystals hardly bond.", "Alone, the slab of Sr₃SiO₅ has rearranged, moving an atom of O by 1.3 Å, much as in the joined cell. Its bare levels are that slab's, and the work is measured against it."]}, "run_times": ["structure search with the learned potential PET-MAD and D3 (198 atoms): 616 s on 16 vCPUs (AMD EPYC).", "r²SCAN+rVV10 potentials and edges of a bulk crystal in our DFT code, 2 runs (9 to 36 atoms): 8 to 10 s each on 16 vCPUs (AMD EPYC).", "HSE06 band edges of a bulk crystal in our DFT code (9 atoms): 10 s on 16 vCPUs (AMD EPYC).", "HSE06 band edges of a bulk crystal in our DFT code (36 atoms): 8 s on 60 vCPUs (AMD EPYC).", "r²SCAN+rVV10 relaxation of a slab in our DFT code, 5 runs (72 to 198 atoms): 84 to 416 s each on 16 vCPUs (AMD EPYC, Intel Xeon).", "r²SCAN+rVV10 single point of a slab in our DFT code, 5 runs (72 to 198 atoms): 34 to 269 s each on 16 vCPUs (AMD EPYC, Intel Xeon)."]}